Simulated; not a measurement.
{"series": "Core-level shifts of the host's atoms around a guest on a site of N next to S on a site of N in wurtzite GaN", "what_changes": "the guest and the charge, and with them at times the shape or the kind of site", "about": "These values are gathered from the members' own records, and the series may have further members that aren't given here. A pair of members is compared in the methods that have both. The methods disagree on it if two put it in opposite orders, each by more than any stated margin, and it's otherwise too close to tell if one is within that margin. Signs are counted likewise. A percentage is null where the mean size is within the margin. Agreement between methods doesn't show that they're right.", "quantities": [{"quantity": "the Ga 2p shift of the defect's own Ga, or else of the one whose bonds it changes most, or if our count of bonds finds none, of the one within 5.5 Å that has the largest initial-state shift, against its own site in the perfect crystal (or, if it's on none, the mean of the sites), in eV", "methods_and_checks": ["Each is a ΔSCF shift in VASP, with a whole core hole, on r²SCAN's structure in a cell of 156 sites, and is positive for a higher binding energy. A small v is a vacancy. This method missed its lab check: r²SCAN's shifts of hosts' atoms were a mean 56% off those measured for the same bonds at surfaces, at interfaces and in films, mostly too large at charged defects and too small at neutral ones, and its shifts of guests were 89% off. That of Si–H in silicon had the wrong sign, and no metal's line was checked."], "members": [{"member": "F_N–S_N(+1)", "note": "The Ga is on or near a site of its own, 2.4 Å from the nearest part of the defect, and has 2 N at 1.96 Å, 1 S at 2.38 Å, 1 F at 2.41 Å and 1 Ga at 2.49 Å.", "r²SCAN": 0.17, "HSE06": 0.17, "PBEsol": 0.17}, {"member": "P_N–S_N(+1)", "note": "The Ga is on or near a site of its own, 2.2 Å from the nearest part of the defect, and has 2 N at 1.89 Å, 1 P at 2.18 Å and 1 S at 2.25 Å.", "r²SCAN": 0.56, "HSE06": 0.56, "PBEsol": 0.54}], "agreement": {"margin": 0.1, "all methods": {"on_each_member's_sign": {"agree": 2, "disagree": 0}, "on_each_pair's_order": {"agree": 1, "disagree": 0}}, "HSE06 against r²SCAN": {"on_each_member's_sign": {"agree": 2, "disagree": 0}, "on_each_pair's_order": {"agree": 1, "disagree": 0}, "mean_difference": 0.0, "mean_absolute_difference_as_percent_of_the_mean_size": 0.0, "mean_absolute_difference_in_changes_between_members_as_percent_of_their_mean_size": 0.0}, "PBEsol against r²SCAN": {"on_each_member's_sign": {"agree": 2, "disagree": 0}, "on_each_pair's_order": {"agree": 1, "disagree": 0}, "mean_difference": -0.01, "mean_absolute_difference_as_percent_of_the_mean_size": 2.7, "mean_absolute_difference_in_changes_between_members_as_percent_of_their_mean_size": 5.1}}}]}